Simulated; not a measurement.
{"reaction": "MoOCl4 + Si(NH2)(OSiH3)3 → Mo(OSi(OSiH3)3)(NH2)Cl4", "site": "Si(NH2)(OSiH3)3 stands for an amino group on oxide. The surface is silicon oxynitride.", "what": "Addition across Mo=O. It breaks Si–N, and makes Mo–N and Si–O.", "about": "In area-selective deposition, unwanted growth often starts at a few sites or flaws of the surface that should stay bare. This is one first reaction at such a site, of a precursor, a fragment of one, an inhibitor, a co-reactant or a by-product. The second reactant is a small molecule that stands for one site of a surface, and its other groups only cap the bonds that would go on into the solid. It's free in the gas, so it lacks the solid's stiffness, crowding and neighbouring sites, and a cap that bends round and binds can set a value or a trend. Each molecule is taken as a monomer, though some dimerise, as many of Al's do. The entropies and rates are those of two free molecules, so they don't give a chance of sticking to a surface. The reaction was listed by rule, so the same pair may react faster in another way, and its molecules may never have been made. A complex may be held by a cap, and needn't be the lowest. Formulas show which atoms were joined at the start, and no multiple bonds.", "method": {"program": "PySCF 2.15.1, in Gaussian basis sets with density fitting. Elements beyond Kr have scalar-relativistic core potentials, and lighter ones no relativity.", "search": "The learned potential OrbMol-v2 searched each molecule's shapes, conformers and spins. It sought the path from random guesses with the bonds half made, and by drawing the free molecules together, and followed each saddle down on both sides. Isomers of one complex are taken to interconvert freely.", "structures": "The lowest few forms of each molecule and the lowest path's saddles were relaxed in ωB97X-D3(BJ), in def2-TZVP with def2-SVP on C and H. So were that path's intermediates, and the reactants' complex and the deepest one where the potential binds them by over 34 kJ/mol, in one whole spin. That functional also gave the harmonic vibrations (by finite differences), the dipoles, the Mayer bond orders and the Hirshfeld charges, whose free atoms are spherical, spin-restricted Hartree–Fock ones. A structure that is marked as repeated is ωB97X-V's instead, as are its vibrations.", "energies": "Single points on those structures in def2-TZVPD, with no counterpoise correction. ωB97M-V is the main method, and each molecule has the spin that is lowest in it. Open shells are unrestricted, and so is a singlet saddle, pair's complex or molecule with a partly filled d shell, where ωB97X-D3(BJ) finds that lower. Those states were tested for stability only in that functional, from which the others start. The d⁰ molecules of Cr, Ru and Os were tested too, unless a doubt says otherwise, but are taken as open shells only where all four functionals prefer that by 8 kJ/mol or more, since exact exchange favours it. Other singlet molecules are restricted and untested. r²SCAN has no exact exchange, and usually puts barriers too low. Spin–orbit coupling is left out, but for the levels of free O, OH and halogen atoms, which are from separate first-order PBE0 runs in our DFT code.", "thermal_terms": "Ideal gases at 1 bar, of rigid rotors with unscaled harmonic vibrations, each in one conformer. The entropy of modes under about 100 cm⁻¹ is damped by Grimme's formula. All the methods share these terms.", "rates": "Transition-state theory from the free reactants over each saddle, with Eckart's tunnelling. That is in series with their meeting, as hard spheres 5 Å across, and with the products' parting, by detailed balance with such a meeting (or for a single product, with its falling apart at kT/h). They're forward rates, in the limit of high pressure, with any complex in a steady state. An error of 10 kJ/mol changes one eightfold at 300 °C. The shared entropies' error can be tenfold too, and isn't in the spread."}, "known_errors": ["Against measurements on small molecules, ωB97M-V missed three of our five marks. Its reaction enthalpies are off by 7 kJ/mol on average (8%) in 27 cases with no transition metal, which passed, and by 20 (24%) in 14 with one, which missed. Its 16 rates of abstraction are off threefold on average, which passed. Its 12 other rates are off twentyfold, and their changes between like cases by 106%, which missed. The worst are its only two of transition metals: Ti(NMe2)4 with NH3 is ten million times too slow, for no known reason, and Fe(CO)4 with H2, which changes spin, 20,000 times too fast. Its 20 activation energies are off by 7 kJ/mol (42%), which missed. In that order CCSD(T), which lacks that Ti case, is off by 6%, 16%, elevenfold, eightfold and 21%. Four more cases have no calculated rate. Nearly all the rates are of silanes and germanes, and none is of Mo, W, Ru, Rh or Ir, nor of an exchange between centres, a silylation, an addition to an oxo or a transfer of O.", "In 47 random cases with a rate, most of them small, a separate search from other random starts gave one over ten times higher in 1 (2%), by 300,000 times, and over ten times lower in 2.", "DFT refines only the potential's lowest saddle for a stage, unless that fails. ", "No site's model was checked against a measurement on a surface. So a small difference between two sites may be chance."], "molecules": {"MoOCl4": {"spin": "singlet", "charges_e": ["Mo +0.82"], "dipole_D": 0.01, "symmetry_number": 4}, "Si(NH2)(OSiH3)3": {"spin": "singlet", "reacting_bonds": ["Si–N 1.70 Å, order 1.31"], "charges_e": ["Si +0.58"], "dipole_D": 1.16, "symmetry_number": 1}, "Mo(OSi(OSiH3)3)(NH2)Cl4": {"spin": "singlet", "reacting_bonds": ["Mo–N 1.91 Å, order 1.41", "Si–O 1.68 Å, order 0.91"], "charges_e": ["Mo +0.81", "Si +0.62"], "dipole_D": 4.8, "symmetry_number": 1}}, "the_parted_bond_in_the_product": "Si–N 3.45 Å, order 0.00", "reaction_enthalpy_at_298_K_kJ_mol": {"ωB97M-V": -6.7, "PW6B95-D3(BJ)": -25.7, "PBE0-D3(BJ)": -16.6, "r²SCAN-D4": -19.9, "range": "19.0 kJ/mol, 110% of their mean size", "signs": "agree"}, "of_which_zero_point_kJ_mol": 9.3, "reaction_entropy_at_298_K_J_mol_K": -209.8, "ωB97M-V_reaction_free_energy_at_1_bar_kJ_mol": {"100 °C": 72.0, "200 °C": 93.3, "300 °C": 114.6, "400 °C": 135.7}, "paths": [{"whole_spin": "singlet", "tries": 200, "path": "The lowest found. A lower one may exist.", "stages": [{"repeated": "So it was repeated in ωB97X-V, which gave any structure and vibrations here. ", "saddle_between": "the reactants' complex and the product, by descents on the potential, whose saddle is like this one", "imaginary_mode_cm-1": "244i", "enthalpy_over_the_free_reactants_at_298_K_kJ_mol": {"ωB97M-V": 81.3, "PW6B95-D3(BJ)": 65.0, "PBE0-D3(BJ)": 70.9, "r²SCAN-D4": 64.5, "range": "16.8 kJ/mol, 24% of their mean size", "signs": "agree"}, "of_which_zero_point_kJ_mol": 6.5, "entropy_at_298_K_J_mol_K": -222.8, "parting": ["Si–N 2.20 Å, order 0.45"], "forming": ["Mo–N 2.08 Å, order 0.91", "Si–O 1.76 Å, order 0.75"], "charge_on_the_first_reactants_atoms_e": -0.04, "structure_Å": "Mo 0.00 0.00 0.00; Cl 2.03 0.98 0.04; Cl 1.34 -1.88 -0.49; Cl -0.67 0.11 -2.19; Cl -1.05 2.02 0.21; O -0.36 -0.35 1.70; N -1.44 -1.50 0.02; H -1.07 -2.44 0.13; H -2.03 -1.51 -0.81; Si -1.89 -1.10 2.13; O -1.78 -0.68 3.72; Si -2.25 0.61 4.63; H -3.72 0.59 4.85; H -1.56 0.52 5.94; H -1.88 1.88 3.95; O -3.23 -0.32 1.68; Si -4.31 0.27 0.59; H -3.80 0.08 -0.79; H -5.59 -0.47 0.75; H -4.52 1.71 0.86; O -1.85 -2.73 2.25; Si -1.81 -3.72 3.58; H -2.99 -3.48 4.45; H -0.56 -3.51 4.35; H -1.85 -5.11 3.06"}]}], "rates": {"°C": [100, 200, 300, 400], "log10_rate_constant_cm3_per_molecule_and_s": {"ωB97M-V": [-29.5, -27.0, -25.3, -24.1], "PW6B95-D3(BJ)": [-27.2, -25.2, -23.8, -22.8], "PBE0-D3(BJ)": [-28.0, -25.8, -24.3, -23.3], "r²SCAN-D4": [-27.1, -25.1, -23.8, -22.8], "range": [2.4, 1.9, 1.5, 1.3]}, "ωB97M-V_log10_chance_per_collision": [-19.8, -17.3, -15.7, -14.5], "ωB97M-V_limited_at_300_°C_by": "a saddle", "ωB97M-V_tunnelling_factor_at_the_highest_saddle": [1.0, 1.0, 1.0, 1.0]}, "run_times": ["search over shapes, conformers and spins, with the learned potential OrbMol-v2, 2 runs (6 to 19 atoms): 31 to 65 s each on 4 vCPUs (AMD EPYC, Intel Xeon).", "ωB97X-D3(BJ) relaxations and vibrations, and single points in four functionals, in PySCF (6 atoms): 326 s on 8 vCPUs (AMD EPYC).", "ωB97X-D3(BJ) relaxations and vibrations, and single points in four functionals, in PySCF (19 atoms): 1,183 s on 16 vCPUs (AMD EPYC).", "search over shapes, conformers and spins, with the learned potential OrbMol-v2 (25 atoms): 164 s on 16 vCPUs (AMD EPYC).", "ωB97X-D3(BJ) relaxations and vibrations, and single points in four functionals, in PySCF (25 atoms): 9,432 s on 32 vCPUs (AMD EPYC).", "search for a reaction's path, with the learned potential OrbMol-v2, 2 runs (25 atoms): 695 to 1,448 s each on 16 vCPUs (AMD EPYC, Intel Xeon).", "ωB97X-D3(BJ) saddle search and vibrations, and single points in four functionals, in PySCF (25 atoms): 5,795 s on 32 vCPUs (AMD EPYC).", "ωB97X-V saddle search and vibrations, and single points in four functionals, in PySCF (25 atoms): 8,809 s on 32 vCPUs (AMD EPYC).", "ωB97X-D3(BJ) relaxation of a complex, its vibrations, and single points in four functionals, in PySCF (25 atoms): 8,293 s on 32 vCPUs (Intel Xeon)."]}